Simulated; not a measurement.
{"reaction": "Ta(CH3)3Cl2 + HCl → Ta(CH3)2Cl3 + CH4", "what": "Protolysis in the gas: the Cl of HCl takes the place of CH3 on Ta, and that leaves with its H.", "about": "One reaction of two uncharged molecules in the gas. The first is a precursor for atomic layer or chemical vapour deposition, a fragment of one or the product of its earlier exchanges, and the other a co-reactant, etchant, by-product or radical that it may meet. Such reactions run where doses overlap, and are only analogues of those on a surface. The reaction was listed by rule, so the same pair may react faster in another way, and its molecules may never have been made. Each is taken as a monomer, though some, such as BH3 and many of Al's, dimerise. Formulas show which atoms are joined, and no multiple bonds.", "method": {"program": "PySCF 2.15.1, in Gaussian basis sets with density fitting. Elements beyond Kr have scalar-relativistic core potentials, and lighter ones no relativity.", "search": "The learned potential OrbMol-v2 searched each molecule's shapes, conformers and spins. It sought the path from random guesses with the bonds half made, and by drawing the free molecules together, and followed each saddle down on both sides. Isomers of one complex are taken to interconvert freely.", "structures": "The lowest few forms of each molecule and the lowest path's saddles were relaxed in ωB97X-D3(BJ), in def2-TZVP with def2-SVP on C and H. So were that path's intermediates, and the reactants' complex and the deepest one where the potential binds them by over 34 kJ/mol, in one whole spin. That functional also gave the harmonic vibrations (by finite differences), the dipoles, the Mayer bond orders and the Hirshfeld charges, whose free atoms are spherical, spin-restricted Hartree–Fock ones.", "energies": "Single points on those structures in def2-TZVPD, with no counterpoise correction. ωB97M-V is the main method, and each molecule has the spin that is lowest in it. Open shells are unrestricted, and so is a singlet saddle, pair's complex or molecule with a partly filled d shell, where ωB97X-D3(BJ) finds that lower. Those states were tested for stability only in that functional, from which the others start. The d⁰ molecules of Cr, Ru and Os were tested too, unless a doubt says otherwise, but are taken as open shells only where all four functionals prefer that by 8 kJ/mol or more, since exact exchange favours it. Other singlet molecules are restricted and untested. r²SCAN has no exact exchange, and usually puts barriers too low. Spin–orbit coupling is left out, but for the levels of free O, OH and halogen atoms, which are from separate first-order PBE0 runs in our DFT code.", "CCSD(T)": "On restricted Hartree–Fock orbitals with a frozen core, in def2-TZVPP, plus MP2's change on going to def2-QZVPP. It isn't extrapolated to a complete basis. Transition metals' outer s and p shells, and the d shells of Ga to Br and In to I, are correlated in these valence bases with no counterpoise correction, which overbinds their saddles and complexes (by up to 26 kJ/mol, or 39%, in a few tests in MP2).", "thermal_terms": "Ideal gases at 1 bar, of rigid rotors with unscaled harmonic vibrations, each in one conformer. The entropy of modes under about 100 cm⁻¹ is damped by Grimme's formula. All the methods share these terms.", "rates": "Transition-state theory from the free reactants over each saddle, with Eckart's tunnelling. That is in series with their meeting, as hard spheres 5 Å across, and with the products' parting, by detailed balance with such a meeting (or for a single product, with its falling apart at kT/h). They're forward rates, in the limit of high pressure, with any complex in a steady state. An error of 10 kJ/mol changes one eightfold at 300 °C. The shared entropies' error can be tenfold too, and isn't in the spread."}, "known_errors": ["Against measurements on small molecules, ωB97M-V missed three of our five marks. Its reaction enthalpies are off by 7 kJ/mol on average (8%) in 27 cases with no transition metal, which passed, and by 20 (24%) in 14 with one, which missed. Its 16 rates of abstraction are off threefold on average, which passed. Its 12 other rates are off twentyfold, and their changes between like cases by 106%, which missed. The worst are its only two of transition metals: Ti(NMe2)4 with NH3 is ten million times too slow, for no known reason, and Fe(CO)4 with H2, which changes spin, 20,000 times too fast. Its 20 activation energies are off by 7 kJ/mol (42%), which missed. In that order CCSD(T), which lacks that Ti case, is off by 6%, 16%, elevenfold, eightfold and 21%. Four more cases have no calculated rate. Nearly all the rates are of silanes and germanes, and none is of Mo, W, Ru, Rh or Ir, nor of an exchange between centres, a silylation, an addition to an oxo or a transfer of O.", "In 47 random cases with a rate, most of them small, a separate search from other random starts gave one over ten times higher in 1 (2%), by 300,000 times, and over ten times lower in 2.", "DFT refines only the potential's lowest saddle for a stage, unless that fails. "], "molecules": {"Ta(CH3)3Cl2": {"spin": "singlet", "reacting_bonds": ["Ta–C 2.14 Å, order 1.10"], "charges_e": ["Ta +0.68"], "dipole_D": 0.05, "symmetry_number": 6}, "HCl": {"spin": "singlet", "reacting_bonds": ["H–Cl 1.28 Å, order 0.99"], "dipole_D": 1.26, "symmetry_number": 1}, "Ta(CH3)2Cl3": {"spin": "singlet", "reacting_bonds": ["Ta–Cl 2.32 Å, order 1.13"], "charges_e": ["Ta +0.65"], "dipole_D": 1.41, "symmetry_number": 2}, "CH4": {"spin": "singlet", "reacting_bonds": ["H–C 1.10 Å, order 1.00"], "dipole_D": 0.0, "symmetry_number": 12}}, "reaction_enthalpy_at_298_K_kJ_mol": {"ωB97M-V": -153.1, "PW6B95-D3(BJ)": -160.9, "PBE0-D3(BJ)": -155.4, "r²SCAN-D4": -161.0, "CCSD(T)": -154.6, "range": "7.9 kJ/mol, 5% of their mean size", "signs": "agree"}, "of_which_zero_point_kJ_mol": 12.1, "reaction_entropy_at_298_K_J_mol_K": -6.7, "ωB97M-V_reaction_free_energy_at_1_bar_kJ_mol": {"100 °C": -150.9, "200 °C": -150.5, "300 °C": -149.9, "400 °C": -149.2}, "paths": [{"whole_spin": "singlet", "tries": 128, "path": "The lowest found. A lower one may exist.", "stages": [{"saddle_between": "the reactants' complex and the products' complex, by descents on the potential, whose saddle is like this one", "imaginary_mode_cm-1": "560i", "enthalpy_over_the_free_reactants_at_298_K_kJ_mol": {"ωB97M-V": 31.3, "PW6B95-D3(BJ)": 27.6, "PBE0-D3(BJ)": 19.7, "r²SCAN-D4": 14.4, "CCSD(T)": 29.1, "range": "16.9 kJ/mol, 69% of their mean size", "signs": "agree"}, "of_which_zero_point_kJ_mol": 4.2, "entropy_at_298_K_J_mol_K": -151.0, "parting": ["Ta–C 2.30 Å, order 0.80", "H–Cl 1.44 Å, order 0.62"], "forming": ["Ta–Cl 2.83 Å, order 0.36", "H–C 1.52 Å, order 0.26"], "charge_on_the_first_reactants_atoms_e": 0.05, "structure_Å": "Ta 0.00 0.00 0.00; C 2.08 0.20 0.46; H 2.49 -0.74 0.84; H 2.65 0.51 -0.43; H 2.22 0.97 1.23; C -1.30 1.43 1.24; H -1.76 2.33 0.80; H -0.33 1.75 1.68; H -1.91 1.07 2.08; C -0.03 -1.52 -1.49; H 1.04 -1.78 -1.61; H -0.58 -2.41 -1.18; H -0.42 -1.16 -2.45; Cl 0.14 1.78 -1.46; Cl -0.26 -1.42 1.80; Cl -2.73 -0.32 -0.66; H -2.08 0.55 0.28"}], "lowest_complexes_found": [{"what": "the reactants' complex", "enthalpy_over_the_free_reactants_at_298_K_kJ_mol": {"ωB97M-V": -11.3, "PW6B95-D3(BJ)": -12.1, "PBE0-D3(BJ)": -12.2, "r²SCAN-D4": -11.0, "range": "1.2 kJ/mol, 10% of their mean size", "signs": "agree"}, "entropy_at_298_K_J_mol_K": -109.5, "parting": ["Ta–C 2.14 Å, order 1.12", "H–Cl 1.29 Å, order 0.95"], "forming": ["Ta–Cl 4.01 Å, order 0.06", "H–C 3.36 Å, order 0.00"], "charge_on_the_first_reactants_atoms_e": 0.0}]}], "rates": {"°C": [100, 200, 300, 400], "log10_rate_constant_cm3_per_molecule_and_s": {"ωB97M-V": [-18.5, -17.4, -16.6, -16.0], "PW6B95-D3(BJ)": [-18.0, -17.0, -16.3, -15.7], "PBE0-D3(BJ)": [-16.9, -16.1, -15.6, -15.1], "r²SCAN-D4": [-16.2, -15.5, -15.1, -14.7], "CCSD(T)": [-18.2, -17.2, -16.4, -15.9], "range": [2.3, 1.9, 1.5, 1.3]}, "ωB97M-V_log10_chance_per_collision": [-9.1, -8.0, -7.3, -6.7], "ωB97M-V_limited_at_300_°C_by": "a saddle", "ωB97M-V_tunnelling_factor_at_the_highest_saddle": [1.2, 1.1, 1.1, 1.1]}, "run_times": ["search over shapes, conformers and spins, with the learned potential OrbMol-v2, 4 runs (2 to 15 atoms): 9 to 43 s each on 4 vCPUs (AMD EPYC, Intel Xeon).", "ωB97X-D3(BJ) relaxations and vibrations, and single points in four functionals, in PySCF, 2 runs (12 to 15 atoms): 528 to 556 s each on 8 vCPUs (AMD EPYC).", "ωB97X-D3(BJ) relaxations and vibrations, and single points in four functionals, in PySCF, 2 runs (2 to 5 atoms): 8 to 15 s each on 4 vCPUs (AMD EPYC).", "search for a reaction's path, with the learned potential OrbMol-v2, 2 runs (17 atoms): 426 to 537 s each on 16 vCPUs (AMD EPYC).", "ωB97X-D3(BJ) saddle search and vibrations, and single points in four functionals, in PySCF (17 atoms): 1,537 s on 8 vCPUs (AMD EPYC).", "ωB97X-D3(BJ) relaxation of a complex, its vibrations, and single points in four functionals, in PySCF (17 atoms): 1,623 s on 8 vCPUs (AMD EPYC).", "CCSD(T) in a triple-zeta basis, and MP2 in that and a quadruple-zeta one, in PySCF (17 atoms): 3,301 s on 32 vCPUs (AMD EPYC).", "CCSD(T) in a triple-zeta basis, and MP2 in that and a quadruple-zeta one, in PySCF, 2 runs (12 to 15 atoms): 1,917 to 2,307 s each on 16 vCPUs (AMD EPYC).", "CCSD(T) in a triple-zeta basis, and MP2 in that and a quadruple-zeta one, in PySCF, 2 runs (2 to 5 atoms): 4 to 7 s each on 4 vCPUs (AMD EPYC)."]}